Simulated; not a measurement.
{"formula": "Y4AlSbS9", "space_group": "Aea2", "property": "effective masses", "method": {"name": "r²SCAN without spin–orbit coupling or phonons, as the bare bands' conductivity masses, averaged over each edge's carriers at 300 K", "program": "The DFT code and BoltzTraP2 26.3.1", "known_error": "We have no test on bands as narrow as its holes', whose masses depend strongly on the functional, and whose real carriers often hop as small polarons, while in our tests the electrons' masses of 12 semiconductors were 8% off HSE06's."}, "notes": ["A carrier's mass is the harmonic mean over directions.", "The distance to the next band is the least at one k-point, among the states within 0.1 eV of the edge.", "Spin–orbit coupling on its heavy atoms can change the masses markedly.", "Coordinates of k are in the reciprocal axes of the conventional cell.", "The remaining notes are on the crystal's structure and ground state.", "The gap in r²SCAN is typically 20 to 30% too narrow, by our tests."], "structure": {"cell": {"a": 13.504, "b": 13.863, "c": 14.129}, "sites": [["Y", "8b", 0.0995, 0.1719, 0], ["Y", "8b", 0.1043, 0.1095, 0.4526], ["Y", "8b", 0.1858, 0.1653, 0.7188], ["Y", "8b", 0.1887, 0.39, 0.4916], ["Al", "8b", 0.0905, 0.3945, 0.2272], ["Sb", "8b", 0.1138, 0.4202, 0.7635], ["S", "4a", 0, 0, 0.0092], ["S", "4a", 0, 0, 0.638], ["S", "8b", 0.0124, 0.1911, 0.8197], ["S", "8b", 0.0697, 0.2538, 0.5745], ["S", "8b", 0.082, 0.0942, 0.2565], ["S", "8b", 0.0992, 0.4096, 0.9363], ["S", "8b", 0.1877, 0.3011, 0.133], ["S", "8b", 0.1962, 0.4852, 0.315], ["S", "8b", 0.2447, 0.2319, 0.3869], ["S", "8b", 0.2465, 0.0579, 0.0709]], "relaxed_in": "r²SCAN", "starting_structure": "a guess, made by putting other elements into another crystal's structure, and relaxing or resizing it with learned potentials"}, "values": {"electron_mass_mₑ": 2.6, "electron_masses_by_direction_mₑ": {"along b": 1.5, "along c": 2.8, "along a": 8.3}, "electron_density_of_states_mass_mₑ": 4.2, "effective_density_of_conduction_states_at_300_K_per_cm3": 2.2e+20, "conduction_bottom_at": "zone-boundary point k = (0.5, 0, 1)", "distance_to_the_next_conduction_band_eV": 0.0, "hole_mass_mₑ": 4.3, "hole_masses_by_direction_mₑ": {"along b": 3.1, "along a": 3.5, "along c": 12}, "hole_density_of_states_mass_mₑ": 7.3, "effective_density_of_valence_states_at_300_K_per_cm3": 5e+20, "valence_top_at": "near k = (0.36, 0.01, 0)", "distance_to_the_next_valence_band_eV": 0.0}, "ground_state": {"method": "r²SCAN", "program": "dft", "energy_above_hull_meV_per_atom": 0, "magnetic_order": "none"}, "notes_on_the_results": {"notes": ["Two bands meet at the conduction bottom, to within 5 meV."]}, "run_times": {"this_property": ["r²SCAN single point with band energies, 7 runs (60 atoms, 8 k-points): from 13 s (bands at 2 k-points) to 8.5 min (bands at 320 k-points) on 16 vCPUs (AMD EPYC), summing to 27 min.", "BoltzTraP2, band interpolation and Boltzmann transport (60 atoms, 18 bands, 397 irreducible k-points): 7 s on 4 vCPUs (AMD EPYC).", "Together these used 7.2 vCPU-hours."]}}